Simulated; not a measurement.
{"material": "Pm-3m TiIr₃(110) on I4₁/amd ScVO₄(101)", "family": "metals on semiconductors and insulators", "design": {"substrate": "ScVO4", "film": "TiIr3", "fit": 1}, "method": "One abrupt interface between two stoichiometric slabs in vacuum, at 0 K, with the film strained to the substrate. Each crystal was relaxed beforehand in r²SCAN+rVV10 in VASP. The learned potential PET-MAD ranked its faces and endings, and with D3 chose the arrangement, and but for a ferromagnet set the film's thinning and inner displacements and each slab's far face, which DFT holds as they are. r²SCAN+rVV10 in our DFT code (PAW, 480 eV, dipole correction) relaxed up to 6 Å on each side of the interface, and the same atoms of each slab alone, for up to three pairs of endings. The values are those of the pair with the highest work of separation less what its two cuts cost in the potential. Band edges are those of the unstrained bulk crystals in HSE06, plus any spin–orbit shift from r²SCAN in VASP, lined up by the atoms' potentials in each slab's middle, and followed to the interface along any field there.", "check_against_measurements": {"summary": "The barriers were compared with published measurements on 249 pairs, whatever face was measured and with a pair's two barriers related by its measured gap, and were 0.45 eV off for electrons and 0.53 for holes (root mean square), with the largest misses on wide gaps. Their differences between two substrates under one metal beat predicting none, though for electrons only narrowly without the gaps of over 5 eV, but those between two metals on one substrate didn't: they were 0.44 eV off against 0.38, though 70% of those measured at 0.2 eV or more had the right sign. The works were compared with those of 62 pairs, mostly from liquid drops on ceramics or glass and then raised by 28% (the median by which the solid metals' calculated surface energies exceed their liquids' measured surface tensions), and were 0.76 J/m² too high on average, most of all on nitrides, SiC and diamond, and their differences were worse than predicting none (1.04 against 0.54 J/m²). The dipole is unchecked. Where two metals' barriers were calculated to differ by 0.65 eV or more, the measured difference was typically a third of that, so a ranking of metals is the calculation's, and may not hold in real contacts. The 25 electron barriers that were calculated at 0.6 eV or less, with 1.5 eV or more for holes, were 0.5 eV too low on average. About a fifth of the library was added after this comparison: most of its magnets, ordered alloys and semimetals, every crystal of over 24 atoms, and those with Pr, Nd or a noble gas. Eleven electron barriers with those metals, seven of them Cr's, were then 0.77 eV off, or 0.43 without Cr on BN, which was 2.2 eV too low. Three more were stopped unfinished.", "properties": {"electron barrier": {"bar": "missed, with an error in a change of substrate of 0.63 eV, against a bar of 0.40 and 1.31 for predicting no change", "least_change_taken_as_resolved": "0.65 eV"}, "hole barrier": {"bar": "missed, with an error in a change of substrate of 0.80 eV, against a bar of 0.40 and 1.71 for predicting no change", "least_change_taken_as_resolved": "0.8 eV"}}, "failed": {"a barrier's change between two metals on one substrate": "an error of 0.44 eV, against a bar of 0.40 and 0.38 for predicting no change", "work of separation": "an error in a change of 1.04 J/m², against a bar of 0.45 and 0.54 for predicting no change"}}, "known_limit": "Against measurements of liquid metals on crystals with a gap, this method's works of separation did worse than predicting no change. They are those of ideal, clean faces, and can be many times the measured ones, above all on diamond, SiC and nitrides. Where a line on other endings gives only their values, their warnings weren't printed. Such an ending may have a field, charge in its bands, next to no gap or rearranged atoms, as about half of those in a test of junctions did.", "warnings": ["Nothing tests whether the two crystals would react, or whether this interface could be grown. Other faces, endings or oxygen contents can give very different values."], "caution": "Some of these results are doubtful; see the notes after them.", "substrate": {"formula": "ScVO4", "space_group": "I4_1/amd", "lattice_lengths_A": [6.775, 6.775, 6.118], "face": "(101)", "cells_in_the_ending": 1, "outer_planes_before_relaxing": "Sc, O₃ at 0.4 Å, VO at 1.1 Å, VO at 2.3 Å", "hse06_gap_eV": 4.14, "spin_orbit_coupling_included": false, "bare_ionisation_energy_eV": 7.4, "bare_electron_affinity_eV": 3.26}, "film": {"formula": "TiIr3", "space_group": "Pm-3m", "lattice_lengths_A": [3.841, 3.841, 3.841], "face": "(110)", "cells_in_the_ending": 1, "outer_planes_before_relaxing": "Ir₂, TiIr at 1.4 Å, Ir₂ at 2.7 Å", "bare_work_function_eV": 4.76}, "fit": "3 cells of TiIr₃(110) on 2 of ScVO₄(101), with [1-11] along [010], in 61.8 Å² and 156 atoms; the film is strained by +1.8% and −3.0% in the plane and +0.7% along its normal", "values": {"electron_barrier_eV": 0.38, "hole_barrier_eV": 3.76, "work_of_separation_J_per_m2": 1.65, "shortest_distance_across_A": 2.07, "interface_dipole_eV": 1.12}, "standard_errors": {"electron_barrier_eV": 0.2, "hole_barrier_eV": 0.2, "interface_dipole_eV": 0.2, "shortest_distance_across_A": 0.05}, "definitions": {"electron_barrier_eV": "The substrate's conduction edge less the Fermi level.", "hole_barrier_eV": "The Fermi level less the substrate's valence edge.", "work_of_separation_J_per_m2": "The energy to part the interface into two relaxed slabs, with the film still strained.", "shortest_distance_across_A": "The shortest distance between an atom of the substrate and one of the film.", "interface_dipole_eV": "How far joining raises the film's levels against the substrate's, from where a common vacuum level puts them.", "standard_errors": "Rough allowances for tied endings, a field in a slab or charge in r²SCAN's bands. They aren't statistical, and leave out the method's own error."}, "search": ["the learned potential PET-MAD, with D3's dispersion, relaxed 32 placings of 2 pairs of endings, and has a work of separation of 1.89 J/m² for this one", "ScVO₄ ends, before relaxing and in one cell of its face, in Sc, O₃ at 0.4 Å, VO at 1.1 Å, VO at 2.3 Å", "TiIr₃ ends, before relaxing and in one cell of its face, in Ir₂, TiIr at 1.4 Å, Ir₂ at 2.7 Å"], "other_endings": ["in the same DFT with TiIr₃ ending in TiIr, Ir₂ at 1.4 Å, TiIr at 2.7 Å, which ranks 0.00 J/m² behind: electron barrier 0.36 eV, hole barrier 3.78 eV, dipole +0.72 eV and work of separation 1.65 J/m²", "another pair of endings ties with the first, in this ranking or in the potential's alone, so its values could have come first"], "bonding": "shortest distance across 2.07 Å (Ir–O, the film's atom first); contacts within 1.17 times their covalent radii and 0.7 Å of both atoms' shortest: Ir–O 11.3 per nm² at 2.07–2.30 Å, Ir–Sc 9.7 per nm² at 2.61–3.23 Å", "structure": {"cell_A": [[-4.038, 5.44, 0.0], [-7.33, -5.44, 0.0], [0.0, 0.0, 44.8]], "symbols": "Sc O O O O V V O O O O Sc Sc O O O O V V O O O O Sc Sc O O O O V V O O O O Sc Sc O O O O V V O O O O Sc Sc O O O O V V O O O O Sc Sc O O O O V V O O O O Sc Sc O O O O V V O O O O Sc Sc O O O O V V O O O O Sc Ti Ir Ir Ir Ti Ir Ir Ir Ti Ir Ir Ir Ti Ir Ir Ir Ti Ir Ir Ir Ti Ir Ir Ir Ti Ir Ir Ir Ti Ir Ir Ir Ti Ir Ir Ir Ti Ir Ir Ir Ti Ir Ir Ir Ti Ir Ir Ir Ti Ir Ir Ir Ti Ir Ir Ir Ti Ir Ir Ir", "substrate_atoms": 96, "positions_from_the_learned_potential_A": [[-4.38, 0.97, 7.38], [-7.45, -3.02, 7.13], [-9.1, -0.81, 7.13], [-6.09, -0.3, 7.65], [-2.81, 2.13, 7.83], [-8.76, -2.28, 7.9], [-5.99, -0.23, 9.29], [-4.59, 0.82, 9.38], [-8.62, -2.18, 9.63], [-1.7, 0.38, 10.04], [-4.17, 3.7, 10.04], [-3.08, 1.94, 10.36], [-7.65, -1.46, 11.46], [-3.41, 0.04, 11.83], [-4.98, 2.16, 11.83], [-2.13, 2.64, 12.06], [-6.15, -0.35, 12.55], [-4.78, 0.67, 12.61], [-9.27, -2.66, 13.75], [-7.9, -1.65, 13.81], [-4.59, 0.81, 14.3], [-3.31, 3.39, 14.56], [-1.75, 1.29, 14.56], [-6.43, -0.55, 14.88], [-3.59, 1.56, 16.02], [-6.71, -2.39, 16.34], [-8.27, -0.29, 16.34], [-5.43, 0.19, 16.6], [-2.11, 2.65, 17.09], [-8.08, -1.78, 17.15], [-5.23, 0.33, 18.29], [-3.87, 1.35, 18.35], [-7.91, -1.68, 18.86], [-0.95, 0.88, 19.13], [-3.41, 4.27, 19.06], [-2.39, 2.46, 19.34], [-6.79, -0.99, 20.49], [-2.65, 0.44, 21.19], [-4.15, 2.68, 20.89], [-8.8, -2.42, 21.15], [-5.44, 0.26, 21.52], [-4.03, 1.22, 21.78], [-8.46, -2.35, 22.79], [-7.01, -1.43, 22.7], [-4.23, 1.43, 23.49], [-9.62, -1.48, 23.7], [-8.39, -3.92, 23.52], [-5.94, 0.02, 23.59], [-6.03, -4.47, 7.38], [-5.8, 2.42, 7.13], [-3.41, -0.81, 7.13], [-0.41, -0.3, 7.65], [-8.5, 2.13, 7.83], [-3.08, -2.28, 7.9], [-0.31, -0.23, 9.29], [-6.23, -4.62, 9.38], [-2.94, -2.18, 9.63], [-7.39, 0.38, 10.04], [-5.81, -1.74, 10.04], [-4.72, -3.5, 10.36], [-1.97, -1.46, 11.46], [-9.1, 0.04, 11.83], [-6.63, -3.28, 11.83], [-3.78, -2.8, 12.06], [-0.47, -0.35, 12.55], [-6.43, -4.77, 12.61], [-3.59, -2.66, 13.75], [-2.22, -1.65, 13.81], [-6.24, -4.63, 14.3], [-4.96, -2.05, 14.56], [-7.43, 1.29, 14.56], [-0.75, -0.55, 14.88], [-5.23, -3.88, 16.02], [-5.06, 3.05, 16.34], [-2.58, -0.29, 16.34], [-7.07, -5.25, 16.6], [-3.76, -2.79, 17.09], [-2.39, -1.78, 17.15], [-6.88, -5.11, 18.29], [-5.51, -4.09, 18.35], [-6.28, 3.76, 18.87], [-6.62, 0.92, 19.08], [-5.04, -1.16, 19.1], [-8.03, 2.45, 19.41], [-5.22, 4.5, 20.46], [-8.26, 0.47, 20.99], [-5.74, -2.84, 20.8], [-6.91, 3.14, 21.3], [-11.01, 0.08, 21.58], [-9.63, 1.14, 21.67], [-6.94, 3.26, 23.01], [-5.44, 4.04, 23.5], [-5.55, -4.11, 23.38], [-4.3, -1.34, 23.54], [-7.1, 1.71, 23.77], [-11.14, -0.09, 23.71], [-3.0, 2.75, 37.6], [-2.87, 0.02, 37.67], [-4.95, 4.11, 36.46], [-4.84, 1.38, 36.46], [-2.88, 0.03, 35.03], [-3.0, 2.75, 35.07], [-4.83, 1.39, 33.69], [-4.96, 4.1, 33.68], [-3.0, 2.75, 32.32], [-2.88, 0.03, 32.32], [-4.96, 4.11, 30.95], [-4.83, 1.39, 30.95], [-2.88, 0.03, 29.58], [-2.99, 2.75, 29.59], [-4.85, 1.39, 28.23], [-4.95, 4.11, 28.24], [-3.01, 2.81, 26.94], [-2.87, 0.03, 26.91], [-5.08, 4.04, 25.61], [-4.67, 1.43, 25.58], [-6.79, 2.75, 37.6], [-6.66, 0.02, 37.67], [-4.7, -1.33, 36.46], [-8.63, 1.38, 36.46], [-6.67, 0.03, 35.03], [-6.79, 2.75, 35.07], [-8.62, 1.39, 33.69], [-4.71, -1.34, 33.68], [-6.79, 2.75, 32.32], [-6.67, 0.03, 32.32], [-4.71, -1.33, 30.95], [-8.62, 1.39, 30.95], [-6.67, 0.03, 29.57], [-6.8, 2.74, 29.59], [-8.64, 1.39, 28.15], [-4.72, -1.34, 28.22], [-6.79, 2.68, 26.91], [-6.64, 0.01, 26.73], [-4.65, -1.36, 25.59], [-8.57, 1.37, 25.42], [-6.54, -2.69, 37.6], [-10.45, 0.02, 37.67], [-8.49, -1.33, 36.46], [-1.05, 1.38, 36.46], [-10.46, 0.03, 35.03], [-6.54, -2.69, 35.07], [-1.04, 1.39, 33.69], [-8.5, -1.34, 33.68], [-6.54, -2.69, 32.32], [-10.46, 0.03, 32.32], [-8.5, -1.33, 30.95], [-1.04, 1.39, 30.95], [-10.45, 0.03, 29.56], [-6.54, -2.7, 29.58], [-1.04, 1.4, 28.24], [-8.47, -1.32, 28.21], [-6.54, -2.69, 26.8], [-10.49, 0.07, 26.76], [-8.57, -1.35, 25.56], [-1.1, 1.42, 25.59]], "relaxed_positions_A": [[-4.38, 0.97, 7.38], [-7.45, -3.02, 7.13], [-9.1, -0.81, 7.13], [-6.09, -0.3, 7.65], [-2.81, 2.13, 7.83], [-8.76, -2.28, 7.9], [-5.99, -0.23, 9.29], [-4.59, 0.82, 9.38], [-8.62, -2.18, 9.63], [-1.7, 0.38, 10.04], [-4.17, 3.7, 10.04], [-3.08, 1.94, 10.36], [-7.65, -1.46, 11.46], [-3.41, 0.04, 11.83], [-4.98, 2.16, 11.83], [-2.13, 2.64, 12.06], [-6.15, -0.35, 12.55], [-4.78, 0.67, 12.61], [-9.27, -2.66, 13.75], [-7.9, -1.65, 13.81], [-4.59, 0.81, 14.3], [-3.31, 3.39, 14.56], [-1.75, 1.29, 14.56], [-6.43, -0.55, 14.88], [-3.59, 1.56, 16.02], [-6.71, -2.39, 16.34], [-8.27, -0.29, 16.34], [-5.43, 0.19, 16.6], [-2.11, 2.65, 17.09], [-8.08, -1.78, 17.15], [-5.23, 0.33, 18.29], [-3.87, 1.35, 18.35], [-7.89, -1.66, 18.84], [-0.95, 0.9, 19.11], [-3.4, 4.27, 19.05], [-2.4, 2.44, 19.41], [-6.82, -1.0, 20.52], [-2.64, 0.53, 21.09], [-4.17, 2.71, 20.89], [-8.76, -2.35, 21.13], [-5.44, 0.27, 21.51], [-4.05, 1.24, 21.77], [-8.44, -2.35, 22.8], [-6.99, -1.43, 22.7], [-4.2, 1.43, 23.48], [-9.6, -1.44, 23.68], [-8.44, -3.94, 23.49], [-5.92, 0.02, 23.6], [-6.03, -4.47, 7.38], [-5.8, 2.42, 7.13], [-3.41, -0.81, 7.13], [-0.41, -0.3, 7.65], [-8.5, 2.13, 7.83], [-3.08, -2.28, 7.9], [-0.31, -0.23, 9.29], [-6.23, -4.62, 9.38], [-2.94, -2.18, 9.63], [-7.39, 0.38, 10.04], [-5.81, -1.74, 10.04], [-4.72, -3.5, 10.36], [-1.97, -1.46, 11.46], [-9.1, 0.04, 11.83], [-6.63, -3.28, 11.83], [-3.78, -2.8, 12.06], [-0.47, -0.35, 12.55], [-6.43, -4.77, 12.61], [-3.59, -2.66, 13.75], [-2.22, -1.65, 13.81], [-6.24, -4.63, 14.3], [-4.96, -2.05, 14.56], [-7.43, 1.29, 14.56], [-0.75, -0.55, 14.88], [-5.23, -3.88, 16.02], [-5.06, 3.05, 16.34], [-2.58, -0.29, 16.34], [-7.07, -5.25, 16.6], [-3.76, -2.79, 17.09], [-2.39, -1.78, 17.15], [-6.88, -5.11, 18.29], [-5.51, -4.09, 18.35], [-6.27, 3.78, 18.86], [-6.62, 0.94, 19.05], [-5.04, -1.16, 19.09], [-8.04, 2.45, 19.46], [-5.23, 4.53, 20.48], [-8.24, 0.53, 20.96], [-5.76, -2.83, 20.8], [-6.93, 3.2, 21.27], [-11.01, 0.08, 21.57], [-9.64, 1.15, 21.67], [-6.93, 3.28, 22.99], [-5.44, 4.06, 23.44], [-5.55, -4.1, 23.37], [-4.29, -1.31, 23.52], [-7.07, 1.72, 23.71], [-11.14, -0.08, 23.73], [-2.99, 2.78, 37.59], [-2.86, 0.05, 37.66], [-4.94, 4.14, 36.45], [-4.83, 1.41, 36.44], [-2.87, 0.06, 35.02], [-2.99, 2.77, 35.05], [-4.82, 1.42, 33.67], [-4.95, 4.13, 33.67], [-2.99, 2.78, 32.31], [-2.86, 0.06, 32.31], [-4.95, 4.14, 30.94], [-4.82, 1.42, 30.94], [-2.87, 0.06, 29.57], [-2.98, 2.79, 29.58], [-4.84, 1.42, 28.21], [-4.93, 4.14, 28.21], [-2.99, 2.83, 26.95], [-2.86, 0.07, 26.89], [-5.1, 4.05, 25.58], [-4.65, 1.48, 25.55], [-6.78, 2.78, 37.59], [-6.65, 0.05, 37.66], [-4.69, -1.3, 36.45], [-8.62, 1.41, 36.44], [-6.66, 0.06, 35.02], [-6.78, 2.77, 35.05], [-8.61, 1.42, 33.67], [-4.7, -1.31, 33.67], [-6.78, 2.78, 32.31], [-6.65, 0.06, 32.31], [-4.7, -1.3, 30.94], [-8.61, 1.42, 30.94], [-6.66, 0.06, 29.57], [-6.79, 2.77, 29.57], [-8.63, 1.42, 28.14], [-4.71, -1.31, 28.2], [-6.78, 2.71, 26.95], [-6.64, 0.05, 26.75], [-4.64, -1.35, 25.57], [-8.55, 1.4, 25.42], [-6.53, -2.66, 37.59], [-10.44, 0.05, 37.66], [-8.48, -1.3, 36.45], [-1.04, 1.41, 36.44], [-10.45, 0.06, 35.02], [-6.53, -2.67, 35.05], [-1.03, 1.42, 33.67], [-8.49, -1.31, 33.67], [-6.53, -2.66, 32.31], [-10.44, 0.06, 32.31], [-8.49, -1.3, 30.94], [-1.03, 1.42, 30.94], [-10.44, 0.05, 29.57], [-6.52, -2.67, 29.56], [-1.02, 1.43, 28.21], [-8.46, -1.3, 28.18], [-6.53, -2.66, 26.82], [-10.47, 0.09, 26.77], [-8.56, -1.32, 25.53], [-1.08, 1.48, 25.56]], "largest_force_eV_per_A": 0.049}, "notes_on_the_results": {"warnings": ["The Fermi level has reached r²SCAN's own conduction band, whose carriers hold it back, so the barriers are less sure. The edges are read just behind the relaxed atoms."]}, "run_times": ["structure search with the learned potential PET-MAD and D3 (156 atoms): 322 s on 16 vCPUs (AMD EPYC).", "r²SCAN+rVV10 potentials and edges of a bulk crystal in our DFT code (12 atoms): 7 s on 16 vCPUs (AMD EPYC).", "HSE06 band edges of a bulk crystal in our DFT code (12 atoms): 10 s on 16 vCPUs (AMD EPYC).", "r²SCAN+rVV10 relaxation of a slab in our DFT code, 5 runs (60 to 156 atoms): 66 to 1,508 s each on 16 vCPUs (AMD EPYC, Intel Xeon).", "r²SCAN+rVV10 single point of a slab in our DFT code, 2 runs (156 atoms): 178 to 207 s each on 60 vCPUs (AMD EPYC).", "r²SCAN+rVV10 single point of a slab in our DFT code, 3 runs (60 to 96 atoms): 72 to 105 s each on 16 vCPUs (AMD EPYC)."]}